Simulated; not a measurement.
{"material": "Fm-3m MgO(100) on R-3m CuCrO₂(1-102)", "family": "junctions of semiconductors and insulators", "design": {"substrate": "CuCrO2", "film": "MgO", "fit": 1}, "method": "One abrupt interface between two stoichiometric slabs in vacuum, at 0 K, with the film strained to the substrate. Indices are on the axes of each space group's standard setting. Each crystal was relaxed beforehand in r²SCAN+rVV10 in VASP. The learned potential PET-MAD ranked its faces and endings, and with D3 chose the arrangement, and but for magnetic metals and some other magnets set the film's thinning and inner displacements and each slab's far face, which DFT holds as they are. r²SCAN+rVV10 in our DFT code (PAW, 480 eV, dipole correction) relaxed up to 6 Å on each side of the interface, and the same atoms of each slab alone, for up to three pairs of endings. The values are those of the pair with the highest work of separation less the cost of its two cuts, which is the potential's less what the bare slabs gain in DFT. Band edges are those of the unstrained bulk crystals in HSE06, plus any spin–orbit shift from r²SCAN in VASP, lined up by the atoms' potentials in each slab's middle, and followed to the interface along any field there.", "check_against_measurements": {"summary": "The valence offsets were compared with published measurements on 103 pairs, whatever face was measured, and the conduction offsets on 40, many of them derived from measured gaps. They were 0.91 and 0.93 eV off (root mean square). Half of the valence offsets were within 0.38 eV, but 19 missed by over 1 eV, and the worst by 3.9 eV. Sorted afterwards, those with a face that is said to be made neutral by a partly filled plane, or with a warning of a field, did no better than predicting no change, and those with a gap of over 6 eV were about 1.2 eV off. The work and the dipole are unchecked. About a fifth of the library was added after this comparison: most of its magnets, ordered alloys and semimetals, every crystal of over 24 atoms, and those with Pr, Nd or a noble gas.", "properties": {"valence offset": {"bar": "missed, with a mean error in a change of 0.92 eV, against a bar of 0.35 and 1.76 for predicting no change", "least_change_taken_as_resolved": "0.95 eV"}, "conduction offset": {"bar": "missed, with a mean error in a change of 0.70 eV, against a bar of 0.35 and 1.42 for predicting no change", "least_change_taken_as_resolved": "0.95 eV"}}}, "known_limit": "Our DFT code often warns that a k-mesh, which is shifted off Γ, lacks the crystal's symmetry. For 107 bulk crystals with that warning, the HSE06 gaps were within 0.1 eV of VASP's. Its effect on the slabs is untested.", "warnings": ["HSE06 can miss a magnet's gap by over 1 eV. It makes those of iron(III)'s and chromium(III)'s oxides too wide, and those of manganese(II)'s compounds too narrow.", "Nothing tests how far the two crystals would react in time, or whether this interface could be grown. Other faces, endings or oxygen contents can give very different values."], "substrate": {"formula": "CuCrO2", "space_group": "R-3m", "lattice_lengths_A": [2.933, 2.933, 17.195], "face": "(1-102)", "cells_in_the_ending": 1, "outer_planes_before_relaxing": "O, CuCr at 0.5 Å, O at 1.0 Å, O at 2.4 Å", "on_the_relaxed_bare_face": "each element's outermost atom lies at a depth of 0.0 Å for O, 0.5 Å for Cr and 0.5 Å for Cu", "space_group_note": "The group is that without the spins. The cell was relaxed in a magnetic order of lower symmetry.", "hse06_gap_eV": 3.26, "r2scan_rvv10_gap_without_spin_orbit_coupling_eV": 1.89, "spin_orbit_coupling_included": false, "bare_ionisation_energy_eV": 5.76, "bare_electron_affinity_eV": 2.5}, "film": {"formula": "MgO", "space_group": "Fm-3m", "lattice_lengths_A": [4.185, 4.185, 4.185], "face": "(100)", "cells_in_the_ending": 1, "outer_planes_before_relaxing": "MgO, MgO at 2.1 Å", "on_the_relaxed_bare_face": "each element's outermost atom lies at a depth of 0.0 Å for O and 0.0 Å for Mg", "note": "The lattice lengths are the unstrained crystal's, and the bare levels the strained film's.", "hse06_gap_eV": 6.69, "r2scan_rvv10_gap_without_spin_orbit_coupling_eV": 5.78, "spin_orbit_coupling_included": false, "bare_ionisation_energy_eV": 6.34, "bare_electron_affinity_eV": -0.35}, "fit": "2 cells of MgO(100) on 1 of CuCrO₂(1-102), with [011] along [11-20], in 17.7 Å² and 68 atoms; the film is strained by +0.7% and +0.3% in the plane and −0.1% along its normal", "values": {"valence_offset_eV": -1.94, "conduction_offset_eV": 1.49, "work_of_separation_J_per_m2": 1.88, "shortest_distance_across_A": 1.98, "interface_dipole_eV": -1.36, "alignment": "straddling (type I), with the lower conduction edge in CuCrO₂ and the higher valence edge in CuCrO₂"}, "standard_errors": {}, "definitions": {"valence_offset_eV": "The film's valence edge less the substrate's.", "conduction_offset_eV": "The film's conduction edge less the substrate's.", "work_of_separation_J_per_m2": "The energy to part the interface into two relaxed slabs, with the film still strained.", "shortest_distance_across_A": "The shortest distance between an atom of the substrate and one of the film.", "interface_dipole_eV": "How far joining raises the film's levels against the substrate's, from where a common vacuum level puts them."}, "search": ["the learned potential PET-MAD, with D3's dispersion, relaxed 32 placings, and has a work of separation of 1.71 J/m² for this one", "CuCrO₂ ends, before relaxing and in one cell of its face, in O, CuCr at 0.5 Å, O at 1.0 Å, O at 2.4 Å", "MgO ends, before relaxing and in one cell of its face, in MgO, MgO at 2.1 Å", "the potential has no spin, and was given Ga in place of Cr"], "other_endings": [], "bonding": "shortest distance across 1.98 Å (Mg–O, the film's atom first); contacts within 1.17 times their covalent radii and 0.7 Å of both atoms' shortest: Mg–O 5.6 per nm² at 1.98 Å, O–Cr 5.6 per nm² at 2.11 Å, Mg–Cu 5.6 per nm² at 2.93 Å", "magnetism": ["bulk CuCrO₂ is antiferromagnetic, with 2.8 µB on Cr, which came lowest from 4 collinear starts in VASP's r²SCAN before it was relaxed, though another nearly ties with it; longer and non-collinear orders weren't tried, and the real crystal's may differ", "in our DFT code's spheres, which differ from VASP's, its magnetic atoms nearest the interface have 2.4 µB on Cr, against 2.4 µB on Cr at the bare face; inside the slab they have 2.4 µB on Cr", "CuCrO₂'s cells are counted as magnetic ones, and its slab's moments needn't cancel", "CuCrO₂'s edges leave out spin–orbit coupling", "with spins started as in the bulk, the joined cell has 0.0 µB, and its parts 0.0"], "moments_of_the_structures_atoms_bohr_magnetons": [-0.01, 0.01, -2.32, -0.01, 0.01, 2.39, -0.01, 0.0, -0.0, 0.02, -2.4, -0.0, 0.0, 2.4, -0.02, 0.0, -0.0, 0.02, -2.4, -0.0, 0.0, 2.39, -0.02, 0.0, -0.0, 0.02, -2.38, -0.01, 0.02, 2.35, -0.02, 0.01, 0.0, -0.0, -0.0, -0.0, -0.0, -0.0, -0.0, 0.0, -0.0, 0.0, -0.0, -0.0, 0.0, 0.0, 0.0, 0.0, 0.0, 0.0, -0.0, -0.0, 0.0, -0.0, 0.0, -0.0, 0.0, -0.0, 0.0, 0.0, 0.0, 0.0, 0.0, 0.0, -0.0, -0.0, 0.0, 0.01], "structure": {"cell_A": [[2.969, 0.0, 0.0], [0.0, 5.962, 0.0], [0.0, 0.0, 50.4]], "symbols": "O Cu Cr O O Cr Cu O O Cu Cr O O Cr Cu O O Cu Cr O O Cr Cu O O Cu Cr O O Cr Cu O Mg O Mg O Mg O Mg O Mg O Mg O Mg O Mg O Mg O Mg O Mg O Mg O Mg O Mg O Mg O Mg O Mg O Mg O", "substrate_atoms": 32, "positions_from_the_learned_potential_A": [[0.0, 3.9, 6.92], [0.0, 5.67, 7.49], [1.49, 2.9, 7.51], [2.97, 1.53, 7.88], [1.49, 3.15, 9.43], [2.97, 1.93, 9.87], [1.49, 4.93, 9.92], [1.48, 0.74, 10.4], [0.0, 2.41, 11.81], [0.0, 4.18, 12.32], [1.48, 1.2, 12.32], [0.0, 5.95, 12.84], [1.48, 1.72, 14.24], [0.0, 0.5, 14.76], [1.48, 3.48, 14.76], [1.48, 5.25, 15.27], [0.0, 1.02, 16.67], [0.0, 2.79, 17.19], [1.48, 5.77, 17.19], [0.0, 4.55, 17.7], [1.48, 0.32, 19.11], [0.0, 5.07, 19.62], [1.48, 2.09, 19.62], [1.48, 3.87, 20.15], [0.0, 5.54, 21.56], [0.0, 1.37, 22.03], [1.48, 4.32, 22.08], [2.97, 3.16, 22.56], [1.48, 4.74, 24.16], [2.97, 3.46, 24.54], [1.49, 0.61, 24.14], [1.48, 2.3, 24.8], [1.48, 2.17, 43.46], [2.97, 0.68, 43.48], [2.97, 0.68, 41.38], [1.48, 2.17, 41.36], [1.48, 5.15, 39.29], [2.97, 0.68, 39.27], [0.0, 0.68, 37.2], [1.49, 5.15, 37.2], [1.49, 2.17, 35.11], [0.0, 0.68, 35.11], [0.0, 0.68, 33.02], [1.49, 2.17, 33.02], [1.48, 2.18, 30.92], [2.97, 0.68, 30.94], [2.97, 0.67, 28.85], [1.48, 2.19, 28.84], [1.48, 2.09, 26.76], [2.97, 0.65, 26.85], [1.48, 5.15, 43.46], [2.97, 3.66, 43.48], [2.97, 3.66, 41.38], [1.48, 5.15, 41.36], [1.48, 2.17, 39.29], [2.97, 3.66, 39.27], [0.0, 3.66, 37.2], [1.49, 2.17, 37.2], [1.49, 5.15, 35.11], [0.0, 3.66, 35.11], [0.0, 3.66, 33.02], [1.49, 5.15, 33.02], [1.48, 5.14, 30.93], [0.0, 3.66, 30.94], [2.97, 3.67, 28.82], [1.48, 5.13, 28.86], [1.48, 5.2, 26.73], [2.97, 3.72, 26.65]], "relaxed_positions_A": [[0.0, 3.9, 6.92], [0.0, 5.67, 7.49], [1.49, 2.9, 7.51], [2.97, 1.53, 7.88], [1.49, 3.15, 9.43], [2.97, 1.93, 9.87], [1.49, 4.93, 9.92], [1.48, 0.74, 10.4], [0.0, 2.41, 11.81], [0.0, 4.18, 12.32], [1.48, 1.2, 12.32], [0.0, 5.95, 12.84], [1.48, 1.72, 14.24], [0.0, 0.5, 14.76], [1.48, 3.48, 14.76], [1.48, 5.25, 15.27], [0.0, 1.02, 16.67], [0.0, 2.79, 17.19], [1.48, 5.77, 17.19], [0.0, 4.55, 17.7], [1.48, 0.32, 19.11], [0.0, 5.07, 19.62], [1.48, 2.09, 19.62], [1.48, 3.86, 20.14], [-0.0, 5.56, 21.54], [-0.0, 1.37, 22.01], [1.48, 4.34, 22.06], [2.97, 3.14, 22.53], [1.48, 4.76, 24.06], [2.97, 3.49, 24.48], [1.48, 0.62, 24.12], [1.48, 2.31, 24.75], [1.48, 2.18, 43.46], [2.97, 0.69, 43.48], [2.97, 0.69, 41.38], [1.48, 2.18, 41.36], [1.48, 5.16, 39.29], [2.97, 0.69, 39.27], [-0.0, 0.69, 37.19], [1.48, 5.16, 37.19], [1.48, 2.18, 35.1], [-0.0, 0.69, 35.1], [-0.0, 0.69, 33.01], [1.48, 2.18, 33.01], [1.48, 2.19, 30.91], [2.97, 0.69, 30.91], [2.97, 0.68, 28.83], [1.48, 2.21, 28.81], [1.48, 2.11, 26.72], [2.97, 0.67, 26.81], [1.48, 5.16, 43.46], [2.97, 3.67, 43.48], [2.97, 3.67, 41.38], [1.48, 5.16, 41.36], [1.48, 2.18, 39.29], [2.97, 3.67, 39.27], [-0.0, 3.67, 37.19], [1.48, 2.18, 37.19], [1.48, 5.16, 35.1], [-0.0, 3.67, 35.1], [-0.0, 3.67, 33.01], [1.48, 5.16, 33.01], [1.48, 5.15, 30.92], [-0.0, 3.67, 30.92], [2.97, 3.68, 28.81], [1.48, 5.14, 28.83], [1.48, 5.22, 26.71], [2.97, 3.73, 26.58]], "largest_force_eV_per_A": 0.025}, "run_times": ["structure search with the learned potential PET-MAD and D3 (68 atoms): 100 s on 16 vCPUs (Intel Xeon).", "r²SCAN+rVV10 potentials and edges of a bulk crystal in our DFT code, 2 runs (2 to 8 atoms): 6 to 12 s each on 16 vCPUs (AMD EPYC, Intel Xeon).", "HSE06 band edges of a bulk crystal in our DFT code, 2 runs (2 to 8 atoms): 4 to 13 s each on 16 vCPUs (AMD EPYC).", "r²SCAN+rVV10 relaxation of a slab in our DFT code, 3 runs (32 to 68 atoms): 27 to 457 s each on 16 vCPUs (AMD EPYC).", "r²SCAN+rVV10 single point of a slab in our DFT code, 3 runs (32 to 68 atoms): 9 to 252 s each on 16 vCPUs (AMD EPYC, Intel Xeon)."]}